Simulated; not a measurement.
{"formula": "Bi2CrO6", "space_group": "Aea2", "property": "Bader charges", "method": {"name": "r²SCAN, with Bader's analysis of the density", "program": "our DFT code", "known_error": "In our tests on over 100 crystals, our DFT code's and VASP's mean charges of an element differed by 0.01 e in the median, and by about 0.3 e at most, in perchlorates, where our DFT code's match a calculation with all the electrons."}, "notes": ["Sites are numbered by element in the order of the structure's list, and are given only where an element's atoms differ by 0.05 e or more.", "A Bader charge is not an oxidation state: in a salt it's usually smaller, and in an alloy it also counts how the atoms share the space.", "Our own script averages the atoms' charges, and gives any maximum of the density on a bond between two like atoms of a non-metal or metalloid to those atoms.", "The values leave out spin–orbit coupling.", "The remaining notes are on the crystal's structure and ground state.", "The gap in r²SCAN is typically 20 to 30% too narrow, by our tests."], "values": {"mean_charges_e": {"Bi": 2.04, "Cr": 2.2, "O": -1.05}, "charges_of_unlike_sites_e": {"O1": -1.0, "O2": -0.91, "O3": -1.24}, "mean_basin_volumes_Å3": {"Bi": 17.7, "Cr": 6.7, "O": 13.7}}, "structure": {"cell": {"a": 5.766, "b": 15.079, "c": 5.73}, "sites": [["Bi", "8b", 0.0161, 0.1693, 0], ["Cr", "4a", 0, 0, 0.5092], ["O", "8b", 0.1426, 0.0769, 0.6622], ["O", "8b", 0.1708, 0.4399, 0.8475], ["O", "8b", 0.2296, 0.248, 0.2776]], "relaxed_in": "r²SCAN", "starting_structure": "a guess, made by putting other elements into another crystal's structure, and relaxing or resizing it with learned potentials"}, "ground_state": {"method": "r²SCAN", "program": "our DFT code", "energy_above_hull_meV_per_atom": 24, "magnetic_order": "none"}, "run_times": {"this_property": ["Our DFT code, r²SCAN single point with Bader charges (18 atoms, 160 k-points): 38 s on 4 vCPUs (AMD EPYC)."]}}